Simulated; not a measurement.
{"title": "Ni dissolved in Ta₂AlC", "series": ["Guests in Ta₂AlC, between the sites", "Guests in Ta₂AlC, on the Al site", "Guests in Ta₂AlC, on the C site", "Guests in Ta₂AlC, on the Ta site", "Ni in conducting carbides, between the sites", "Ni in conducting carbides, on a metal's site", "Ni in conducting carbides, on a non-metal's site"], "method": "Plane-wave PAW DFT in our DFT code, in a neutral periodic cell of the ideal crystal, of fixed size, at 0 K, with no zero-point energy or spin–orbit coupling. The learned potential PET-OMat-S 1.0 proposed starting structures, and gives none of the values. r²SCAN relaxed them with quicker settings: a 2×2×2 k-mesh, a smearing of 0.2 eV, coarser grids, larger cores for a host's late metals, and plane waves that fade out around 390 eV. r²SCAN's energies are single points at those structures, on a 6×6×5 mesh (interpolated from a coarser one) with that cutoff at 510 eV and a search for lower electronic and magnetic states, and are extrapolated from a smearing of 0.1 eV to none. PBEsol, RPBE and optB86b-vdW gave single points on the coarse mesh, with spin only where r²SCAN has moments and with those structures stretched to each one's own lattice, and take r²SCAN's correction for the mesh. Tantalum has 13 valence electrons.", "definitions": "A solution energy is that of putting one guest atom in the crystal, and is positive where that costs energy. The guest comes from face-centred cubic Ni, whose atoms' moments, in μB, are 0.7 in r²SCAN, 0.6 in PBEsol, 0.7 in RPBE and 0.6 in optB86b-vdW. A removed host atom joins its own pure element (body-centred cubic Ta; face-centred cubic Al; diamond), so energies for different sites aren't for one equilibrium. A relaxation volume is by how much the defect would swell the crystal at a fixed shape (which the bulk modulus also assumes), from the cell's pressure. The strain energy is roughly what that swelling would take off the solution energy, and hasn't been taken off.", "known_errors": "These solution energies haven't been checked against measurements. In tests, a final mesh 1.6 times as dense moved 9 solution energies by 0.03 eV on average (0.9% of their size, and 0.06 eV at most). Cells of twice the size moved 15 solution energies by 0.05 eV on average (1.4% of their size, and 0.19 eV at most). VASP in our DFT code's place moved 9 solution energies by 0.01 eV on average (0.3% of their size, and 0.03 eV at most).", "host": {"name": "Ta₂AlC", "structure": "layered MAX phase", "space_group": "P6_3/mmc (194)", "r²SCAN lattice constants, Å": [3.076, 3.076, 13.93], "r²SCAN bulk modulus, GPa": 205, "supercell": "128 sites, at least 12.3 Å from their images", "formation energy, eV per atom": {"r²SCAN": -0.62, "PBEsol": -0.58, "RPBE": -0.56, "optB86b-vdW": -0.57}}, "sites": {"on the Ta site": {"solution energy, eV": {"against pure Ta": {"r²SCAN": 2.28, "PBEsol": 2.24, "RPBE": 2.04, "optB86b-vdW": 2.14}}, "agreement": "r²SCAN, PBEsol, RPBE and optB86b-vdW put it from 2.04 to 2.28 eV, a spread of 11% of r²SCAN's value.", "in r²SCAN": {"guest's nearest atoms' distances, Å": {"C": [2.13, 2.13, 2.14]}, "guest's moment, μB": 0.0, "relaxation volume, Å³": -3.6, "those distances in the perfect crystal, Å": {"C": [2.18, 2.18, 2.18]}, "guest's distance from the site, Å": 0.03, "largest move of a host atom, Å": 0.11, "strain energy of the fixed cell, eV": 0.0, "atoms around the guest (x y z from it, Å)": "C 0.00 -1.76 -1.20; C 1.53 0.89 -1.20; C -1.53 0.89 -1.20; Al 1.45 -0.83 2.22; Al -1.45 -0.83 2.22; Al 0.00 1.69 2.22; Ta -1.51 -0.86 -2.46; Ta 1.52 -0.86 -2.46; Ta 0.00 1.77 -2.46; Ta 1.51 -2.63 0.01; Ta -1.51 -2.63 0.01; Ta 3.04 0.02 0.01; Ta -3.04 0.02 0.01; Ta -1.53 2.63 0.02; Ta 1.53 2.63 0.02"}}, "on the Al site": {"solution energy, eV": {"against pure Al": {"r²SCAN": 0.98, "PBEsol": 0.89, "RPBE": 0.7, "optB86b-vdW": 0.83}}, "agreement": "r²SCAN, PBEsol, RPBE and optB86b-vdW put it from 0.70 to 0.98 eV, a spread of 29% of r²SCAN's value.", "in r²SCAN": {"guest's nearest atoms' distances, Å": {"Al": [2.7, 2.7, 2.94, 2.94, 3.26, 3.26], "Ta": [2.78, 2.78, 2.78, 2.78, 3.03, 3.03]}, "guest's moment, μB": 0.0, "relaxation volume, Å³": -1.5, "those distances in the perfect crystal, Å": {"Ta": [2.85, 2.85, 2.85, 2.85, 2.85, 2.85], "Al": [3.08, 3.08, 3.08, 3.08, 3.08, 3.08]}, "guest's distance from the site, Å": 0.3, "largest move of a host atom, Å": 0.15, "strain energy of the fixed cell, eV": 0.0, "atoms around the guest (x y z from it, Å)": "Al 1.48 2.26 0.00; Al -1.48 2.27 0.00; Ta -1.52 0.58 -2.25; Ta -1.52 0.58 2.25; Ta 1.52 0.58 2.25; Ta 1.52 0.58 -2.25; Al -2.93 -0.31 0.00; Al 2.93 -0.31 0.00; Ta 0.00 -2.06 -2.22; Ta 0.00 -2.06 2.22; Al -1.48 -2.91 0.00; Al 1.49 -2.91 0.00"}}, "on the C site": {"solution energy, eV": {"against pure C": {"r²SCAN": 4.51, "PBEsol": 4.43, "RPBE": 4.3, "optB86b-vdW": 4.34}}, "agreement": "r²SCAN, PBEsol, RPBE and optB86b-vdW put it from 4.30 to 4.51 eV, a spread of 5% of r²SCAN's value.", "in r²SCAN": {"guest's nearest atoms' distances, Å": {"Ta": [2.31, 2.31, 2.31, 2.31, 2.31, 2.31]}, "guest's moment, μB": 0.0, "relaxation volume, Å³": 12.2, "those distances in the perfect crystal, Å": {"Ta": [2.18, 2.18, 2.18, 2.18, 2.18, 2.18]}, "guest's distance from the site, Å": 0.0, "largest move of a host atom, Å": 0.14, "strain energy of the fixed cell, eV": 0.05, "atoms around the guest (x y z from it, Å)": "Ta 0.00 -1.88 -1.34; Ta 0.00 1.88 1.34; Ta 1.64 0.94 -1.33; Ta 1.64 -0.94 1.33; Ta -1.64 0.94 -1.33; Ta -1.64 -0.94 1.33; C -1.55 2.68 0.00; C 1.55 2.68 0.00; C 1.55 -2.68 0.00; C -1.55 -2.68 0.00; C -3.10 0.00 0.00; C 3.10 0.00 0.00"}}, "added, as an interstitial": {"solution energy, eV": {"r²SCAN": -0.02, "PBEsol": -0.02, "RPBE": 0.06, "optB86b-vdW": -0.03}, "agreement": "r²SCAN, PBEsol, RPBE and optB86b-vdW put it from -0.03 to 0.06 eV, and differ on its sign.", "in r²SCAN": {"form": "The guest lies off the sites, 1.77 Å from the nearest.", "guest's nearest atoms' distances, Å": {"Al": [2.18, 2.18, 2.18], "Ta": [2.8, 2.8, 2.8, 2.8, 2.81, 2.81]}, "guest's moment, μB": 0.0, "relaxation volume, Å³": 6.9, "atoms around the guest (x y z from it, Å)": "Al 0.00 -2.18 0.00; Al -1.87 1.11 0.00; Al 1.88 1.11 0.00; Ta 0.00 1.76 2.18; Ta 0.00 1.76 -2.18; Ta -1.52 -0.88 2.18; Ta 1.52 -0.88 2.18; Ta -1.52 -0.88 -2.18; Ta 1.52 -0.88 -2.18; C 0.00 0.01 3.46; C 0.00 0.01 -3.46", "strain energy of the fixed cell, eV": 0.02}}}, "run_times": ["r²SCAN relaxation of the perfect supercell, in our DFT code (128 atoms): 80 s on 16 vCPUs (AMD EPYC).", "r²SCAN single points at the full cutoff, on the fine mesh with a search for lower electronic states, and on the coarse mesh, in our DFT code, 7 runs (128 to 129 atoms): 477 to 810 s each on 32 vCPUs (AMD EPYC).", "single points in PBEsol, RPBE, optB86b-vdW, in our DFT code, 5 runs (128 to 129 atoms): 122 to 2,023 s each on 8 vCPUs (AMD EPYC, Intel Xeon).", "relaxations of a reference crystal or molecule in each functional, in our DFT code, 10 runs (1 to 8 atoms): 5 to 56 s each on 8 vCPUs (AMD EPYC, Intel Xeon).", "a search for single sites' forms with the learned potential PET-OMat-S 1.0, which only proposes structures, 3 runs (128 atoms): 72 to 118 s each on 4 vCPUs (AMD EPYC).", "r²SCAN relaxations of one site, in our DFT code, 3 runs (128 atoms): 164 to 216 s each on 8 vCPUs (AMD EPYC).", "a search for forms and paths with the learned potential PET-OMat-S 1.0, which only proposes structures (129 atoms): 845 s on 8 vCPUs (Intel Xeon).", "a stretch of the search for the lowest path, which is many r²SCAN relaxations and elastic bands, in our DFT code, 3 runs (129 atoms): 2,269 to 3,526 s each on 16 vCPUs (AMD EPYC, Intel Xeon).", "single points in HSE06, in our DFT code (129 atoms): 66 s on one H100."]}